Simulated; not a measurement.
{"formula": "NaY3F10", "space_group": "Fm-3m", "property": "Bader charges", "method": {"name": "r²SCAN, with Bader's analysis of the density", "program": "our DFT code", "known_error": "In our tests on over 100 crystals, our DFT code's and VASP's mean charges of an element differed by 0.01 e in the median, and by about 0.3 e at most, in perchlorates, where our DFT code's match a calculation with all the electrons."}, "notes": ["A Bader charge is not an oxidation state: in a salt it's usually smaller, and in an alloy it also counts how the atoms share the space.", "Our own script averages the atoms' charges, and gives any maximum of the density on a bond between two like atoms of a non-metal or metalloid to those atoms.", "The remaining notes are on the crystal's structure and ground state.", "The gap of a halide in r²SCAN is typically 25 to 35% too narrow, by our tests."], "structure": {"cell": {"a": 11.485}, "sites": [["Na", "8c", 0.25, 0.25, 0.25], ["Y", "24e", 0.2597, 0, 0], ["F", "32f", 0.386, 0.386, 0.386], ["F", "48h", 0, 0.1662, 0.1662]], "relaxed_in": "r²SCAN", "starting_structure": "a guess, made by putting other elements into another crystal's structure, and relaxing or resizing it with learned potentials"}, "values": {"mean_charges_e": {"Na": 0.95, "Y": 2.41, "F": -0.82}, "mean_basin_volumes_Å3": {"Na": 11.2, "Y": 11.6, "F": 14.3}}, "ground_state": {"method": "r²SCAN", "program": "our DFT code", "energy_above_hull_meV_per_atom": 44, "magnetic_order": "none"}, "run_times": {"this_property": ["Our DFT code, r²SCAN single point with Bader charges (28 atoms, 5×5×5 k-mesh): 32 s on 4 vCPUs (Intel Xeon)."]}}